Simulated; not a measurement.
{"property": "nucleation of a metal on a surface: a small cluster, flat against heaped", "metal": "Rh", "atoms": 3, "substrate": "W(110)", "series": ["Rh clusters on W(110), by the number of atoms", "Clusters of 3 atoms on W(110), by the metal", "Clusters of 3 Rh atoms, by the substrate"], "slab": "The slab was cut from the bulk crystal, and its lowest 48 atoms are held. Its cell has 96 atoms.", "method": "Plane-wave PAW DFT, with a dipole correction, a 3×3 k-mesh and 0.15 eV of Gaussian smearing, from which the energies are extrapolated to none. r²SCAN+rVV10 (cutoff 450 eV) chose the structures. RPBE (420 eV) and PBEsol (420 eV) relaxed those again wherever they give a value, with no wider search. Each of these has its own lattice constant. In the DFT code each final energy had a search for lower electronic states with collinear spins, which doesn't try every magnetic order. There is no spin–orbit, zero-point or thermal term, and no vibrations were calculated. The free atom is in each method's lowest state, which needn't be the real atom's.", "search": "The learned potentials PET-MAD-S v1.6.0 and PET-OMat-S v1.0.0 (with D3) relaxed 200 random, grown and altered starts, and any that split or came within 4.3 Å of its periodic image was dropped. r²SCAN+rVV10 at 450 eV on a 2×2 k-mesh shifted off Γ began to relax 10 of their low structures, and went on with 5, of which 3 had the full settings. A potential also chose some of the relaxations' steps, but every structure here ends on DFT's own forces (at most 0.06 eV/Å, or 0.08 in the other relaxed methods).", "definitions": "A cluster is heaped if an atom sits on top of others, or stands over 1.2 Å above one and clearly further from the slab, so an upright one counts. Any other is called flat, and can be tilted, puckered or even three-dimensional. Either may be a saddle. One under which a bond of the slab has parted counts apart, as reacted. Reactions, alloying and defects weren't searched for. But for their difference, the energies are of the lower of flat and heaped, and a positive binding is a gain.", "known_errors": "This method missed our own marks against measurements. In r²SCAN+rVV10, dimers' binding on metals had a median error of 47% (0.09 eV; always guessing the measured median gives 34%), too strong in 6 of 14, with the right sign in 10 of 11 changes over 0.1 eV. Lone atoms' binding, nearly all on metals, had a median error of 26% (0.53 eV; always guessing the measured median gives 15%), too strong in 21 of 26, with the right sign in 48 of 62 changes over 0.1 eV. Whether the flat cluster of six is the lower gave the observed wetting in 50 of 59 pairs, and wrongly said 'wets' in 9 and 'does not wet' in 0, while guessing that metals alone are wetted gets 50. No nitride, silica or passivated face was among these. A search of twice the effort from another seed, on 25 random pairs of this sort, ended over 0.1 eV lower for 8 of 129 structures and as much higher for 1 (by at most 1.2 eV, or 11% of that one's binding against free atoms). It found 6 forms that the first hadn't, and missed 3. With a denser mesh (and a metal one layer thicker) or a wider sheet, the binding per atom of 12 clusters of four against free atoms moved by at most 0.09 eV (2%). Heaped less flat moved by at most 0.11 eV (10% of its mean size), but for one case whose new search missed the lowest heap, by 2.0 eV.", "energies_eV": {"heaped less flat, for the whole cluster (positive if flat is lower)": {"r²SCAN+rVV10": 3.8, "RPBE": 3.42, "PBEsol": 3.81}, "binding per atom, against lone adatoms": {"r²SCAN+rVV10": 0.1, "RPBE": 0.04, "PBEsol": 0.12}, "binding of the last atom, against a lone adatom": {"r²SCAN+rVV10": 0.25, "RPBE": 0.15, "PBEsol": 0.27}, "energy per atom over the bulk metal": {"r²SCAN+rVV10": -0.63, "RPBE": -0.81, "PBEsol": -0.53}, "binding per atom, against free atoms": {"r²SCAN+rVV10": 6.42, "RPBE": 5.8, "PBEsol": 7.2}}, "agreement_on_the_sign": {"heaped less flat, for the whole cluster (positive if flat is lower)": "all 3 methods agree", "binding per atom, against lone adatoms": "too close to tell, as a value is within 0.04 eV of zero"}, "structures_in_r²SCAN+rVV10": {"surface_cell_ang": [[10.95, -7.74], [7.3, 10.33]], "flat": {"shape": "a line", "raised_atoms": 0, "distances_between_neighbours_ang": [2.8, 2.81], "each_atom's_nearest_in_the_slab_ang": ["W 2.43, W 2.49", "W 2.48, W 2.48, W 2.83, W 2.84", "W 2.43, W 2.49"], "heights_over_the_clean_slab's_highest_atom_but_H_ang": [1.87, 1.88, 1.87], "largest_move_of_a_slab_atom_but_H_ang": 0.13, "bader_charge_e": -1.87, "atoms'_Hirshfeld_moments_muB": [0.0, 0.0, 0.0], "moment_of_the_cell_muB": 0.0, "work_function_eV": 4.58, "binding_within_the_cluster_lifted_off_and_frozen_eV": 2.98, "binding_of_that_frozen_cluster_to_the_slab_eV": 16.27, "distance_to_its_periodic_image_ang": 9.5, "atoms_from_its_middle_ang": ["Rh -0.90 2.66 -0.01", "Rh 0.00 0.00 0.01", "Rh 0.90 -2.66 0.00"], "nearest_slab_atoms_ang": ["W -0.04 -3.95 -1.84", "W 0.04 3.95 -1.84", "W 0.96 1.39 -1.81", "W -0.96 -1.39 -1.81", "W -1.84 1.19 -1.79", "W 1.84 -1.19 -1.79", "W 2.72 -3.82 -1.80", "W -2.72 3.83 -1.80"]}, "heaped": {"shape": "planar", "raised_atoms": 1, "distances_between_neighbours_ang": [2.48, 2.48, 2.74], "each_atom's_nearest_in_the_slab_ang": ["W 2.46, W 2.46", "W 4.09", "W 2.46, W 2.46"], "heights_over_the_clean_slab's_highest_atom_but_H_ang": [1.86, 3.92, 1.86], "largest_move_of_a_slab_atom_but_H_ang": 0.1, "bader_charge_e": -1.22, "atoms'_Hirshfeld_moments_muB": [0.2, 1.3, 0.2], "moment_of_the_cell_muB": 1.5, "work_function_eV": 4.62, "binding_within_the_cluster_lifted_off_and_frozen_eV": 5.33, "binding_of_that_frozen_cluster_to_the_slab_eV": 10.13, "distance_to_its_periodic_image_ang": 11.3, "atoms_from_its_middle_ang": ["Rh -0.46 1.29 -0.69", "Rh 0.03 0.01 1.38", "Rh 0.42 -1.30 -0.69"], "nearest_slab_atoms_ang": ["W 0.47 2.66 -2.51", "W 1.38 0.08 -2.49", "W -1.43 -0.07 -2.49", "W -0.52 -2.66 -2.52", "W 2.23 -2.54 -2.48", "W -2.28 2.55 -2.48"]}}, "lone_adatom": {"binding_against_the_free_atom_eV": {"r²SCAN+rVV10": 6.32, "RPBE": 5.75, "PBEsol": 7.09}, "in_r²SCAN+rVV10": {"each_atom's_nearest_in_the_slab_ang": ["W 2.45, W 2.45"], "heights_over_the_clean_slab's_highest_atom_but_H_ang": [1.85], "largest_move_of_a_slab_atom_but_H_ang": 0.07, "bader_charge_e": -0.66, "atoms'_Hirshfeld_moments_muB": [0.0], "moment_of_the_cell_muB": 0.0, "work_function_eV": 4.76}}, "free_atom's_unpaired_electrons": {"r²SCAN+rVV10": 3.0, "RPBE": 3.0, "PBEsol": 3.0}, "bulk_metal_cohesive_energy_eV": {"r²SCAN+rVV10": 5.79, "RPBE": 4.99, "PBEsol": 6.68}, "clean_slab_in_r²SCAN+rVV10": {"work_function_eV": 4.98}, "other_runs": "Those of the lone adatom, the clean slab and the other references are in this pair's record of two atoms, and each smaller cluster's in its own.", "run_times": ["search for a cluster's structures on the learned potential PET-MAD-S v1.6.0 (99 atoms): 253 s on 8 vCPUs (Intel Xeon).", "search for a cluster's structures on the learned potential PET-OMat-S v1.0.0 (99 atoms): 312 s on 8 vCPUs (AMD EPYC).", "r²SCAN+rVV10 points of a first look at a cluster (first steps chosen on PET-MAD-S v1.6.0, corrected to them), in the DFT code, 4 runs (99 atoms): 255 to 472 s each on 16 vCPUs (AMD EPYC).", "r²SCAN+rVV10 points of a first look at a cluster (first steps chosen on PET-OMat-S v1.0.0, corrected to them), in the DFT code, 6 runs (99 atoms): 363 to 449 s each on 16 vCPUs (AMD EPYC, Intel Xeon).", "r²SCAN+rVV10 points that relax a cluster (first steps chosen on PET-MAD-S v1.6.0, corrected to them), in the DFT code (99 atoms): 300 s on 8 vCPUs (AMD EPYC).", "r²SCAN+rVV10 points that relax a cluster (first steps chosen on PET-OMat-S v1.0.0, corrected to them), in the DFT code (99 atoms): 1,370 s on 16 vCPUs (AMD EPYC).", "r²SCAN+rVV10 points that relax a cluster (first steps chosen on PET-MAD-S v1.6.0, corrected to them), in the DFT code (99 atoms): 196 s on 16 vCPUs (Intel Xeon).", "r²SCAN+rVV10 points that relax a cluster, with the search for lower states (first steps chosen on PET-MAD-S v1.6.0, corrected to them), in the DFT code, 2 runs (99 atoms): 671 to 734 s each on 32 vCPUs (AMD EPYC, Intel Xeon).", "r²SCAN+rVV10 points that relax a cluster, with the search for lower states (first steps chosen on PET-OMat-S v1.0.0, corrected to them), in the DFT code (99 atoms): 2,792 s on 32 vCPUs (AMD EPYC).", "RPBE points that relax a cluster, with the search for lower states (first steps chosen on PET-MAD-S v1.6.0, corrected to them), in the DFT code, 2 runs (99 atoms): 420 to 423 s each on 32 vCPUs (AMD EPYC, Intel Xeon).", "PBEsol points that relax a cluster, with the search for lower states (first steps chosen on PET-MAD-S v1.6.0, corrected to them), in the DFT code, 2 runs (99 atoms): 265 to 414 s each on 32 vCPUs (AMD EPYC).", "r²SCAN+rVV10 single points of a cluster lifted off its slab, with the search for lower states, in the DFT code, 2 runs (3 atoms): 251 to 823 s each on 8 vCPUs (AMD EPYC)."]}